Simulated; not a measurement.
{"series": "Adsorption of the compounds MCl4 on fluorinated wurtzite ZnO(0001), with 5.6 bridging F per nm²", "what_changes": "the central atom M", "about": "These values are gathered from the members' own records, and the series may have further members that aren't given here. A pair of members is compared in the methods that have both. The methods disagree on it if two put it in opposite orders, each by more than any stated margin, and it's otherwise too close to tell if one is within that margin. Signs are counted likewise. A percentage is null where the mean size is within the margin. Agreement between methods doesn't show that they're right.", "quantities": [{"quantity": "adsorption energy, in eV", "methods_and_checks": ["Plane-wave PAW DFT, with one adsorbate in a periodic slab's cell. A learned potential proposed the poses, r²SCAN+rVV10 relaxed the best, and the other functionals took its lowest structure, which they relaxed again on metals and left as it was elsewhere, so another form may be lower in them. Each value is for the lowest structure found in which the adsorbate stays whole, counted from the clean slab and the free adsorbate, and is negative for binding. A member that reacted in every start, or in effect in its lowest structure, is missing. Reactions weren't searched for and no barrier was calculated, so a member with no remark on a lower product may be only metastable too. Members can also differ in their cell, as each one's coverage shows, and unlike surfaces in their slab's thickness and in how fully they're ended."], "members": [{"member": "SiCl4", "note": "0.9 per nm²; Si bonded to the surface's F at 1.63 Å, with 4 Zn–F bonds of the slab opened; the search also met a lower product of a reaction, at -2.33 eV in r²SCAN+rVV10; its class is unchecked against measurements", "r²SCAN+rVV10": -1.44, "rev-vdW-DF2": -1.08, "RPBE-D3": -0.98, "HSE06-D3": -1.5, "ωB97M-V": -1.38}, {"member": "TiCl4", "note": "0.9 per nm²; Ti bonded to the surface's O at 1.73 Å, with 1 Ti–Cl bond much stretched, with 2 Zn–O and 1 Zn–F bonds of the slab opened; its class is unchecked against measurements; its own record has a doubt", "r²SCAN+rVV10": -2.44, "rev-vdW-DF2": -1.88, "RPBE-D3": -1.65, "HSE06-D3": -2.51, "ωB97M-V": -2.47}, {"member": "ZrCl4", "note": "0.9 per nm²; Zr bonded to the surface's F at 2.07 Å, with 4 Zn–F bonds of the slab opened; the search also met a lower product of a reaction, at -3.09 eV in r²SCAN+rVV10; its class is unchecked against measurements", "r²SCAN+rVV10": -2.97, "rev-vdW-DF2": -2.53, "RPBE-D3": -2.45, "HSE06-D3": -3.14, "ωB97M-V": -3.03}, {"member": "HfCl4", "note": "0.9 per nm²; Hf bonded to the surface's F at 2.05 Å, with 4 Zn–F bonds of the slab opened; its class is unchecked against measurements", "r²SCAN+rVV10": -2.99, "rev-vdW-DF2": -2.52, "RPBE-D3": -2.45, "HSE06-D3": -3.15, "ωB97M-V": -3.04}], "agreement": {"margin": 0.05, "all methods": {"on_each_member's_sign": {"agree": 4, "disagree": 0}, "on_each_pair's_order": {"agree": 5, "disagree": 0, "too_close_to_tell": 1}}, "rev-vdW-DF2 against r²SCAN+rVV10": {"on_each_member's_sign": {"agree": 4, "disagree": 0}, "on_each_pair's_order": {"agree": 5, "disagree": 0, "too_close_to_tell": 1}, "mean_difference": 0.458, "mean_absolute_difference_as_percent_of_the_mean_size": 18.6, "mean_absolute_difference_in_changes_between_members_as_percent_of_their_mean_size": 12.2}, "RPBE-D3 against r²SCAN+rVV10": {"on_each_member's_sign": {"agree": 4, "disagree": 0}, "on_each_pair's_order": {"agree": 5, "disagree": 0, "too_close_to_tell": 1}, "mean_difference": 0.578, "mean_absolute_difference_as_percent_of_the_mean_size": 23.5, "mean_absolute_difference_in_changes_between_members_as_percent_of_their_mean_size": 19.5}, "HSE06-D3 against r²SCAN+rVV10": {"on_each_member's_sign": {"agree": 4, "disagree": 0}, "on_each_pair's_order": {"agree": 5, "disagree": 0, "too_close_to_tell": 1}, "mean_difference": -0.115, "mean_absolute_difference_as_percent_of_the_mean_size": 4.7, "mean_absolute_difference_in_changes_between_members_as_percent_of_their_mean_size": 8.1}, "ωB97M-V against r²SCAN+rVV10": {"on_each_member's_sign": {"agree": 4, "disagree": 0}, "on_each_pair's_order": {"agree": 5, "disagree": 0, "too_close_to_tell": 1}, "mean_difference": -0.02, "mean_absolute_difference_as_percent_of_the_mean_size": 2.0, "mean_absolute_difference_in_changes_between_members_as_percent_of_their_mean_size": 7.3}}}]}